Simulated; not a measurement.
{"series": "Ordered monolayers: R–OH → RO* + H*; bare AlN(10-10); 4.32 molecules per nm²", "what_changes": "the tail", "about": "These values are gathered from the members' own records, and the series may have further members that aren't given here. A pair of members is compared in the methods that have both. The methods disagree on it if two put it in opposite orders, each by more than any stated margin, and it's otherwise too close to tell if one is within that margin. Signs are counted likewise. A percentage is null where the mean size is within the margin. Agreement between methods doesn't show that they're right.", "quantities": [{"quantity": "the energy of the equation, per molecule, in eV", "methods_and_checks": ["Plane-wave PAW DFT in VASP 6.6.1, at 0 K with no vibrations. rev-vdW-DF2 relaxed the structures, and r²SCAN+rVV10, optB88-vdW and BEEF-vdW are single points on those. These calculations missed our marks against measured monolayers, as their changes of work function are off by 69 to 87%, mostly too negative, and their energies are unchecked. A second, harder search of 55 random layers found a packing over 0.1 eV lower for 3 of them, by up to 0.3 eV (16%). It moved their changes of work function, which depend strongly on the packing, by about 0.14 eV (12%) on average, and by up to 1.6 eV."], "members": [{"member": "R = butyl", "rev-vdW-DF2": -3.38, "r²SCAN+rVV10": -3.57, "optB88-vdW": -3.6, "BEEF-vdW": -3.15}, {"member": "R = phenyl", "rev-vdW-DF2": -3.51, "r²SCAN+rVV10": -3.76, "optB88-vdW": -3.71, "BEEF-vdW": -3.14}, {"member": "R = octyl", "rev-vdW-DF2": -3.71, "r²SCAN+rVV10": -3.91, "optB88-vdW": -4.08, "BEEF-vdW": -3.38}, {"member": "R = dodecyl", "rev-vdW-DF2": -4.05, "r²SCAN+rVV10": -4.27, "optB88-vdW": -4.56, "BEEF-vdW": -3.62}, {"member": "R = octadecyl", "rev-vdW-DF2": -4.57, "r²SCAN+rVV10": -4.78, "optB88-vdW": -5.29, "BEEF-vdW": -4.01}], "agreement": {"margin": 0.1, "all methods": {"on_each_member's_sign": {"agree": 5, "disagree": 0}, "on_each_pair's_order": {"agree": 9, "disagree": 0, "too_close_to_tell": 1}}, "r²SCAN+rVV10 against rev-vdW-DF2": {"on_each_member's_sign": {"agree": 5, "disagree": 0}, "on_each_pair's_order": {"agree": 10, "disagree": 0}, "mean_difference": -0.214, "mean_absolute_difference_as_percent_of_the_mean_size": 5.6, "mean_absolute_difference_in_changes_between_members_as_percent_of_their_mean_size": 4.8}, "optB88-vdW against rev-vdW-DF2": {"on_each_member's_sign": {"agree": 5, "disagree": 0}, "on_each_pair's_order": {"agree": 10, "disagree": 0}, "mean_difference": -0.404, "mean_absolute_difference_as_percent_of_the_mean_size": 10.5, "mean_absolute_difference_in_changes_between_members_as_percent_of_their_mean_size": 45.5}, "BEEF-vdW against rev-vdW-DF2": {"on_each_member's_sign": {"agree": 5, "disagree": 0}, "on_each_pair's_order": {"agree": 9, "disagree": 0, "too_close_to_tell": 1}, "mean_difference": 0.384, "mean_absolute_difference_as_percent_of_the_mean_size": 10.0, "mean_absolute_difference_in_changes_between_members_as_percent_of_their_mean_size": 26.0}}}, {"quantity": "the change of work function, in eV", "methods_and_checks": ["Plane-wave PAW DFT in VASP 6.6.1, at 0 K with no vibrations. rev-vdW-DF2 relaxed the structures, and r²SCAN+rVV10, optB88-vdW and BEEF-vdW are single points on those. These calculations missed our marks against measured monolayers, as their changes of work function are off by 69 to 87%, mostly too negative, and their energies are unchecked. A second, harder search of 55 random layers found a packing over 0.1 eV lower for 3 of them, by up to 0.3 eV (16%). It moved their changes of work function, which depend strongly on the packing, by about 0.14 eV (12%) on average, and by up to 1.6 eV."], "members": [{"member": "R = butyl", "rev-vdW-DF2": -0.2, "r²SCAN+rVV10": -0.12, "optB88-vdW": -0.18, "BEEF-vdW": -0.05}, {"member": "R = phenyl", "rev-vdW-DF2": -0.42, "r²SCAN+rVV10": -0.37, "optB88-vdW": -0.42, "BEEF-vdW": -0.28}, {"member": "R = octyl", "rev-vdW-DF2": -0.19, "r²SCAN+rVV10": -0.11, "optB88-vdW": -0.18, "BEEF-vdW": -0.04}, {"member": "R = dodecyl", "rev-vdW-DF2": -0.19, "r²SCAN+rVV10": -0.11, "optB88-vdW": -0.18, "BEEF-vdW": -0.05}, {"member": "R = octadecyl", "rev-vdW-DF2": -0.23, "r²SCAN+rVV10": -0.16, "optB88-vdW": -0.22, "BEEF-vdW": -0.09}], "agreement": {"margin": 0.3, "all methods": {"on_each_member's_sign": {"agree": 0, "disagree": 0, "too_close_to_tell": 5}, "on_each_pair's_order": {"agree": 0, "disagree": 0, "too_close_to_tell": 10}}, "r²SCAN+rVV10 against rev-vdW-DF2": {"on_each_member's_sign": {"agree": 1, "disagree": 0, "too_close_to_tell": 4}, "on_each_pair's_order": {"agree": 0, "disagree": 0, "too_close_to_tell": 10}, "mean_difference": 0.072, "mean_absolute_difference_as_percent_of_the_mean_size": null, "mean_absolute_difference_in_changes_between_members_as_percent_of_their_mean_size": null}, "optB88-vdW against rev-vdW-DF2": {"on_each_member's_sign": {"agree": 1, "disagree": 0, "too_close_to_tell": 4}, "on_each_pair's_order": {"agree": 0, "disagree": 0, "too_close_to_tell": 10}, "mean_difference": 0.01, "mean_absolute_difference_as_percent_of_the_mean_size": null, "mean_absolute_difference_in_changes_between_members_as_percent_of_their_mean_size": null}, "BEEF-vdW against rev-vdW-DF2": {"on_each_member's_sign": {"agree": 0, "disagree": 0, "too_close_to_tell": 5}, "on_each_pair's_order": {"agree": 0, "disagree": 0, "too_close_to_tell": 10}, "mean_difference": 0.144, "mean_absolute_difference_as_percent_of_the_mean_size": null, "mean_absolute_difference_in_changes_between_members_as_percent_of_their_mean_size": null}}}]}